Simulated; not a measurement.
{"formula": "Sc2TeS", "space_group": "P6_3/mmc", "property": "orbital make-up of the electronic states", "method": {"name": "r²SCAN, with Löwdin's projections of the states", "program": "our DFT code", "known_error": "In our tests on 61 crystals, our DFT code and VASP agreed within 0.05 eV on a centre and 1 point on a share nine times in ten, but another choice of orbitals often changes a share by 10 to 60% of itself, and typically moves a centre by 0.1 eV, or by 0.3 for an early metal's d and 0.7 for a metal's p."}, "notes": ["Our DFT code projects the states on free atoms' orbitals, made orthogonal by Löwdin's method, and our own script averages over energy, so counts and shares are approximate.", "A shell's centre is the mean energy of the middle 80% of its filled states, over all its element's atoms, and its marks are the means around their 10% and 90% points. Its count includes its share of the bonds, so a formally empty shell has one too.", "Energies are from the Fermi level, and states are counted down to −17 eV. A shell may have gaps between its marks, so its centre is a mean and needn't be a level. Weight in a distant band can pull a mark far out, and the centre too.", "Densities of states are of both spins, and are converged to about 5%, except beside narrow peaks and in dips. Those at the Fermi level are averaged over about 0.1 eV, so beside a steep edge they take in its tail.", "The rest of the states lies in shells that aren't named, such as most elements' outer s, or in no orbital, as between the atoms. Most metals' empty p shells aren't projected on, so their neighbours' counts and shares take in part of that weight.", "The d shell of Sc is wide enough to take in part of the neighbours' states, so its weight in the filled states and at the Fermi level can be too high.", "These states are calculated without spin–orbit coupling, which would split Te 5p."], "caution": "The crystal's structure or ground state is in some doubt; see the notes after the results.", "values": {"filled_shells": {"Sc 3d": {"electrons_per_atom": 2.0, "centre_eV": -2.99, "lower_mark_eV": null, "upper_mark_eV": -0.4}, "Te 5s": {"electrons_per_atom": 1.7, "centre_eV": -12.49, "lower_mark_eV": -13.1, "upper_mark_eV": -11.4}, "Te 5p": {"electrons_per_atom": 4.6, "centre_eV": -4.08, "lower_mark_eV": -6.0, "upper_mark_eV": -2.5}, "S 3p": {"electrons_per_atom": 4.7, "centre_eV": -5.78, "lower_mark_eV": -6.8, "upper_mark_eV": -4.6}}, "states_at_the_fermi_level_per_eV_per_atom": 0.31, "mean_states_per_eV_per_atom_in_ranges_from_the_fermi_level": {"−1.5 to 0 eV": 0.33, "−0.3 to 0 eV": 0.26, "0 to 0.3 eV": 0.45, "0 to 1.5 eV": 0.84}, "shares_at_the_fermi_level_percent": {"Sc 3d": 90, "Te 5p": 2, "S 3p": 1, "the rest": 7}, "states_at_the_fermi_level_per_eV_per_atom_of_its_element": {"Sc 3d": 0.56, "Te 5s": 0.003, "Te 5p": 0.025, "S 3p": 0.014}}, "structure": {"cell": {"a": 3.851, "c": 13.104}, "sites": [["Sc", "4f", "1/3", "2/3", 0.6012], ["Te", "2c", "1/3", "2/3", 0.25], ["S", "2a", 0, 0, 0]], "relaxed_in": "r²SCAN", "starting_structure": "a guess, made by putting other elements into another crystal's structure, and relaxing or resizing it with learned potentials"}, "ground_state": {"method": "r²SCAN", "program": "our DFT code", "energy_above_hull_meV_per_atom": 0, "magnetic_order": "none"}, "notes_on_the_results": {"notes": ["Part of Sc 3d lies far down, among the s bands, which pull its lower mark down to −8.5 eV, so that isn't given as a value.", "Within 1.5 eV of the Fermi level the density of states, per eV and atom and averaged over about 0.1 eV, is highest (1.59) at the upper end of that range. Within 1.5 eV of the Fermi level it is lowest (0.098) at the lower end of that range.", "The remaining notes are on the crystal's structure and ground state.", "Learned potentials relaxed some other structures of this formula and put them higher, and DFT didn't calculate them, so one may still be lower."]}, "run_times": {"this_property": ["Our DFT code, r²SCAN single point with density of states (8 atoms, 363 k-points, 2,000-point k-mesh for the density of states): 25 s on 4 vCPUs (AMD EPYC)."]}}